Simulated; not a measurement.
{"property": "segregation of a dopant, solute or vacancy to a planar fault", "host": "Ge", "host_structure": "diamond-cubic", "fault": "coherent twin boundary on (1 1 1)", "guest": "Tl on a site of Ge, at a charge of −1", "series": ["Guests on sites of Ge at the coherent twin boundary on (1 1 1) in diamond-cubic Ge"], "definition": "A segregation energy is that of the cell with the guest at a site, less that with it at the reference, 7.8 Å from the fault's middle. A negative one means that the fault binds the guest. The cell has a uniform background of opposite charge, and no free carriers. The record is for this charge alone, which needn't be the stable one.", "method": "r²SCAN in VASP 6.6.1, with plane waves and PAW, in a fixed periodic cell of 240 sites, in which the faults lie 16 Å apart and the guest 13.9 Å from its images. The learned potential PET-MAD, which knows no charge, relaxed 20 starts, with the guest or its neighbours pushed off each site. r²SCAN relaxed every atom, from each ideal site, shaken and without symmetry. It took the PAW files Ge and Tl_d, and our own optimiser moved the atoms. Any Bader charges are critic2's, on VASP's grid, and any moments are within the PAW spheres. The plane waves had a cutoff of 350 eV, with Gaussian smearing of 0.01 eV, and energies are taken to zero width. The k-mesh was 2×2×1, shifted off Γ. Each final structure was run with and without spin, unless it had closed shells and a gap of over 0.4 eV, and the lower state kept. HSE06 and PBEsol repeated the main sites as single points on r²SCAN's structures, at 350 and 350 eV. The structures were scaled by 1.004 for PBEsol, which brings the pure host to that functional's own volume. HSE06 began from r²SCAN's spin, at the one k-point (¼, ¼, ¼) and with a coarser grid for the orbitals, and its energies add r²SCAN's change from those to its own mesh and grid. There is no spin–orbit coupling, and no vibration or temperature. Neighbours are listed out to 3.00 Å, or to 1.22 times the nearest one's distance if that is more. The clean fault's and the perfect crystal's values are from smaller cells, with their own meshes and cutoffs. VASP's warning BRMIX is harmless where it comes from starting a charged cell with neutral atoms' densities.", "known_errors": "No segregation energy has been checked against a measurement. Wider or longer cells moved ten guests' energies by 0.003 eV (3%) on average, and at most by 0.019. A search with about three times the starts, and harder shakes, changed one of 32 cases drawn at random by over 0.01 eV: an interstitial H, by 0.08. None of those guests had a lone pair. Any checks and tests that are quoted were made in another program, our DFT code, on like cells. On 33 cases in semiconductors, the two programs' segregation energies differed on average by 0.005 eV (2%) in r²SCAN and 0.004 (2%) in HSE06, and at most by 0.04 of 1.5 eV.", "segregation_energy_on_the_site_nearest_the_fault's_middle_eV": {"r2SCAN": -0.034, "HSE06": -0.031, "PBEsol": -0.024}, "agreement": "The methods agree on the sign. They span 0.01, or 34% of their mean size.", "sites": [{"height_ang": -1.24, "segregation_energy_eV": {"r2SCAN": -0.034, "HSE06": -0.031, "PBEsol": -0.024}, "r2SCAN": {"without_the_guest": {"stacking": "hexagonal", "neighbours_ang": "3 Ge at 2.460, 1 Ge at 2.479"}, "neighbours_ang": "3 Ge at 2.588, 1 Ge at 2.601", "move_off_the_site_ang": 0.02, "bader_charge_e": 0.0, "gap_on_a_mesh_that_misses_the_band_edges_eV": 0.7}}, {"height_ang": -2.06, "segregation_energy_eV": {"r2SCAN": 0.006, "HSE06": 0.007, "PBEsol": 0.012}, "r2SCAN": {"without_the_guest": {"stacking": "cubic", "neighbours_ang": "4 Ge at 2.459"}, "neighbours_ang": "2 Ge at 2.586, 2 Ge at 2.590", "move_off_the_site_ang": 0.01, "bader_charge_e": 0.0, "gap_on_a_mesh_that_misses_the_band_edges_eV": 0.7}}, {"height_ang": -4.52, "segregation_energy_eV": {"r2SCAN": 0.006}, "r2SCAN": {"without_the_guest": {"stacking": "cubic", "neighbours_ang": "4 Ge at 2.458"}, "neighbours_ang": "3 Ge at 2.582, 1 Ge at 2.586", "move_off_the_site_ang": 0.01, "bader_charge_e": 0.0, "gap_on_a_mesh_that_misses_the_band_edges_eV": 0.74}}, {"height_ang": -5.33, "segregation_energy_eV": {"r2SCAN": 0.004}, "r2SCAN": {"without_the_guest": {"stacking": "cubic", "neighbours_ang": "4 Ge at 2.459"}, "neighbours_ang": "3 Ge at 2.582, 1 Ge at 2.587", "move_off_the_site_ang": 0.0, "bader_charge_e": 0.0, "gap_on_a_mesh_that_misses_the_band_edges_eV": 0.75}}, {"height_ang": -7.79, "role": "the reference", "stands_at_eV": 0.0, "r2SCAN": {"without_the_guest": {"stacking": "cubic", "neighbours_ang": "4 Ge at 2.459"}, "neighbours_ang": "3 Ge at 2.583, 1 Ge at 2.588", "move_off_the_site_ang": 0.0, "bader_charge_e": 0.0, "gap_on_a_mesh_that_misses_the_band_edges_eV": 0.76}}], "clean_fault_r2SCAN": {"energy_mJ_per_m2": 33.8, "expansion_along_the_normal_ang": 0.009, "volume_for_each_site_ang3": 22.92}, "perfect_crystal_r2SCAN": {"space_group": "Fd-3m (227)", "unstrained_cell_to_which_the_indices_refer": {"a_ang": 5.68, "b_ang": 5.68, "c_ang": 5.68, "alpha": 90.0, "beta": 90.0, "gamma": 90.0}, "bulk_modulus_at_fixed_shape_and_sites_GPa": 73, "unstrained_gap_on_its_own_denser_mesh_eV": 0.37}, "structures_r2SCAN": {"about": "The atoms are those nearest the guest, in Å from it, with z along the fault's normal.", "cell_ang": [[12.049, -6.957, 0.0], [0.0, 13.913, 0.0], [0.0, 0.0, 32.812]], "at_a_height_of_-1.24_ang": ["Tl 0.000 0.000 0.000", "Ge 2.108 1.217 -0.876", "Ge 0.000 -2.435 -0.876", "Ge -2.109 1.217 -0.876", "Ge 0.000 0.000 2.601", "Ge -2.005 -3.521 -0.031", "Ge 2.006 -3.520 -0.031", "Ge -4.052 0.025 -0.031", "Ge -2.045 3.497 -0.031", "Ge 2.048 3.498 -0.031", "Ge 4.053 0.025 -0.031", "Ge 2.012 1.161 3.331", "Ge 0.000 -2.324 3.331", "Ge -2.012 1.162 3.331", "Ge 0.002 -2.356 -3.309", "Ge -2.040 1.179 -3.309", "Ge 2.043 1.179 -3.309"], "at_the_reference": ["Tl 0.000 0.000 0.000", "Ge 2.109 1.217 -0.859", "Ge -0.001 -2.436 -0.859", "Ge -2.110 1.217 -0.859", "Ge -0.001 0.000 2.588", "Ge -2.012 -1.161 3.317", "Ge 2.012 -1.161 3.317", "Ge 2.008 -3.517 -0.014", "Ge 0.000 2.324 3.317", "Ge -2.042 3.498 -0.015", "Ge 2.043 1.179 -3.294", "Ge -2.008 -3.519 -0.014", "Ge 0.001 -2.358 -3.294", "Ge -4.051 0.021 -0.014", "Ge -2.042 1.179 -3.294", "Ge 2.044 3.498 -0.014", "Ge 4.052 0.021 -0.014"]}, "run_times": ["r²SCAN relaxation of the perfect crystal, in VASP (2 atoms): 169 s on 16 vCPUs (AMD EPYC).", "r²SCAN relaxation of a fault, with single points of it and of the perfect crystal, in VASP (20 atoms): 282 s on 32 vCPUs (AMD EPYC).", "a search of a guest's sites and forms on the learned potential PET-MAD (240 atoms): 94 s on 16 vCPUs (AMD EPYC).", "r²SCAN runs of the wide cell without a guest, in VASP, 2 runs (240 atoms): 991 to 3,998 s each on 32 vCPUs (AMD EPYC).", "r²SCAN relaxation and single point of a guest at one site, in VASP, 5 runs (240 atoms): 2,183 to 3,265 s each on 32 vCPUs (AMD EPYC).", "HSE06 single points on r²SCAN's structures, in VASP, 3 runs (240 atoms): 5,319 to 7,705 s each on 32 vCPUs (AMD EPYC, Intel Xeon).", "PBEsol search for the perfect crystal's volume, in VASP (2 atoms): 15 s on 16 vCPUs (AMD EPYC).", "PBEsol single points on r²SCAN's structures, in VASP, 3 runs (240 atoms): 365 to 550 s each on 32 vCPUs (AMD EPYC, Intel Xeon)."]}